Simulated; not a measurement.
{"formula": "Sr2PtCmO6", "space_group": "P2_1/c", "property": "band gap", "method": {"name": "HSE06, without phonons or spin–orbit coupling", "program": "dft"}, "notes": ["HSE06 exaggerates a metal's splitting of the spins, and can make a half-metal of one that really has no such gap, or no moments.", "The calculation keeps the crystal's symmetry, so it could miss a gap that needs orbitals or charges to order, or atoms to pair.", "Spin–orbit coupling, which is left out, can open a gap in a partly filled 4d or 5d shell.", "The remaining notes are on the crystal's structure and ground state.", "Nearly all the compounds of Cm from which the hull is built are copies of like elements' compounds, so a missing competing phase is likelier than usual.", "Without a U, r²SCAN can turn an insulating oxide or halide with moments into a metal.", "r²SCAN can choose the wrong magnetic order in a metal."], "caution": "Some of these results are doubtful; see the notes after them.", "values": {"band_gap_eV": 0.0, "gap_of_one_spin_eV": 4.06}, "structure": {"cell": {"a": 5.832, "b": 5.876, "c": 10.044, "beta": 124.94}, "sites": [["Sr", "4e", 0.2384, 0.0395, 0.7485], ["Pt", "2a", 0, 0, 0], ["Cm", "2d", 0.5, 0, 0.5], ["O", "4e", 0.152, 0.2261, 0.457], ["O", "4e", 0.23, 0.6993, 0.4567], ["O", "4e", 0.3162, 0.0206, 0.2348]], "relaxed_in": "r²SCAN", "starting_structure": "a guess, made by putting other elements into another crystal's structure, with its cell estimated from like compounds, by learned potentials and a fit to DFT's volumes"}, "ground_state": {"method": "r²SCAN", "program": "dft", "energy_above_hull_meV_per_atom": 0, "band_gap_eV": 0.0, "band_gap_with_spin_orbit_eV": 0.0, "magnetic_order": "ferromagnetic"}, "notes_on_the_results": {"notes": ["The bands touch, cross or nearly do, so any gap is under 0.05 eV.", "The band edges aren't followed once the gap has closed, so how far the bands overlap or have crossed is unknown.", "It is a half-metal in HSE06: the minority spin has a gap of 4.06 eV, with the Fermi level about 0.7 eV above the gap's lower edge.", "In r²SCAN it is a half-metal too."], "on_the_method": {"known_error": "In our tests HSE06 and r²SCAN disagreed on which magnets are half-metals, as on Co₂MnSi and Co₂FeSi, and we have no test of one spin's gap against measurement."}}, "run_times": {"this_property": ["HSE06 single point with band energies, 6 runs (20 atoms, 60 k-points, spin-polarised): from 14 min (bands at 5 k-points) to 17 min (bands at 13 k-points) on 16 vCPUs (AMD EPYC), summing to 96 min.", "PBEsol+U single point, 2 runs (20 atoms, 8 k-points, spin-polarised): 15 to 25 s each on 4 vCPUs (Intel Xeon).", "PBEsol+U search for the lowest filling of the orbitals (20 atoms, 8 k-points, spin-polarised, light settings): 41 s on 4 vCPUs (Intel Xeon).", "Together these used 26 vCPU-hours."]}}